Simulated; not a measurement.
{"series": "The ideal strength of wurtzite crystals in uniaxial strain normal to (1 1 -2 0)", "what_changes": "the crystal", "about": "These values are gathered from the members' own records, and the series may have further members that aren't given here. A pair of members is compared in the methods that have both. The methods disagree on it if two put it in opposite orders, each by more than any stated margin, and it's otherwise too close to tell if one is within that margin. Signs are counted likewise. A percentage is null where the mean size is within the margin. Agreement between methods doesn't show that they're right.", "quantities": [{"quantity": "the peak stress, in GPa", "methods_and_checks": ["The ideal strength is the first peak of the true stress against the engineering strain, along a path that keeps the cell's periodicity and the symmetry that the load leaves. It is an upper bound for a crystal with no defects, and real ones usually fail far below it. Each functional followed its own path in VASP 6.6.1 (a patched build), but any value of HSE06's is an estimate from a single point. Values of this sort haven't been checked against measurements."], "members": [{"member": "wurtzite AlN", "note": "In r²SCAN the path becomes unstable at about 23.6% strain and 50.8 GPa, which is 98% of its highest stress, by a long elastic wave that runs along about (0, -1, 0) in x, y and z and moves the atoms along (0, 0, 1). Beyond that the crystal would leave this path. It may fail there, or turn into a less symmetric form that carries more, which wasn't followed.", "r2SCAN": 51.7, "PBEsol": 48.4, "RPBE": 44.1, "HSE06": 51.9}, {"member": "wurtzite ZnO", "note": "In r²SCAN the path becomes unstable at very roughly 18.4% strain and 26.5 GPa, which is 96% of its highest stress, by a long elastic wave that runs along about (0, -1, 0) in x, y and z and moves the atoms along (0, 0, 1), or else by a phonon at Γ, which is imaginary in the same test. The tests place it only between 26.3 and 27.5 GPa. Beyond that the crystal would leave this path. It may fail there, or turn into a less symmetric form that carries more, which wasn't followed.", "r2SCAN": 27.6, "PBEsol": 26.3, "RPBE": 19.8, "HSE06": 26.6}, {"member": "wurtzite GaN", "r2SCAN": 41.0, "PBEsol": 39.2, "RPBE": 32.5, "HSE06": 42.1}], "agreement": {"margin": 0.2, "all methods": {"on_each_member's_sign": {"agree": 3, "disagree": 0}, "on_each_pair's_order": {"agree": 3, "disagree": 0}}, "PBEsol against r2SCAN": {"on_each_member's_sign": {"agree": 3, "disagree": 0}, "on_each_pair's_order": {"agree": 3, "disagree": 0}, "mean_difference": -2.13, "mean_absolute_difference_as_percent_of_the_mean_size": 5.3, "mean_absolute_difference_in_changes_between_members_as_percent_of_their_mean_size": 8.3}, "RPBE against r2SCAN": {"on_each_member's_sign": {"agree": 3, "disagree": 0}, "on_each_pair's_order": {"agree": 3, "disagree": 0}, "mean_difference": -7.97, "mean_absolute_difference_as_percent_of_the_mean_size": 19.9, "mean_absolute_difference_in_changes_between_members_as_percent_of_their_mean_size": 3.7}, "HSE06 against r2SCAN": {"on_each_member's_sign": {"agree": 3, "disagree": 0}, "on_each_pair's_order": {"agree": 3, "disagree": 0}, "mean_difference": 0.1, "mean_absolute_difference_as_percent_of_the_mean_size": 1.9, "mean_absolute_difference_in_changes_between_members_as_percent_of_their_mean_size": 8.7}}}, {"quantity": "the strain at the peak, in per cent", "methods_and_checks": ["The ideal strength is the first peak of the true stress against the engineering strain, along a path that keeps the cell's periodicity and the symmetry that the load leaves. It is an upper bound for a crystal with no defects, and real ones usually fail far below it. Each functional followed its own path in VASP 6.6.1 (a patched build), but any value of HSE06's is an estimate from a single point. Values of this sort haven't been checked against measurements."], "members": [{"member": "wurtzite AlN", "note": "In r²SCAN the path becomes unstable at about 23.6% strain and 50.8 GPa, which is 98% of its highest stress, by a long elastic wave that runs along about (0, -1, 0) in x, y and z and moves the atoms along (0, 0, 1). Beyond that the crystal would leave this path. It may fail there, or turn into a less symmetric form that carries more, which wasn't followed.", "r2SCAN": 27.0, "PBEsol": 27.0, "RPBE": 27.0}, {"member": "wurtzite ZnO", "note": "In r²SCAN the path becomes unstable at very roughly 18.4% strain and 26.5 GPa, which is 96% of its highest stress, by a long elastic wave that runs along about (0, -1, 0) in x, y and z and moves the atoms along (0, 0, 1), or else by a phonon at Γ, which is imaginary in the same test. The tests place it only between 26.3 and 27.5 GPa. Beyond that the crystal would leave this path. It may fail there, or turn into a less symmetric form that carries more, which wasn't followed.", "r2SCAN": 24.0, "PBEsol": 21.0, "RPBE": 21.0}, {"member": "wurtzite GaN", "r2SCAN": 24.0, "PBEsol": 24.0, "RPBE": 24.0}], "agreement": {"margin": 2.0, "all methods": {"on_each_member's_sign": {"agree": 3, "disagree": 0}, "on_each_pair's_order": {"agree": 2, "disagree": 0, "too_close_to_tell": 1}}, "PBEsol against r2SCAN": {"on_each_member's_sign": {"agree": 3, "disagree": 0}, "on_each_pair's_order": {"agree": 2, "disagree": 0, "too_close_to_tell": 1}, "mean_difference": -1.0, "mean_absolute_difference_as_percent_of_the_mean_size": 4.0, "mean_absolute_difference_in_changes_between_members_as_percent_of_their_mean_size": null}, "RPBE against r2SCAN": {"on_each_member's_sign": {"agree": 3, "disagree": 0}, "on_each_pair's_order": {"agree": 2, "disagree": 0, "too_close_to_tell": 1}, "mean_difference": -1.0, "mean_absolute_difference_as_percent_of_the_mean_size": 4.0, "mean_absolute_difference_in_changes_between_members_as_percent_of_their_mean_size": null}}}]}